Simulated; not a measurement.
{"material": "Fd-3m TiW(100) [bcc (100)] on P6₃mc CdSe(10-10)", "family": "metals on semiconductors and insulators", "design": {"substrate": "CdSe", "film": "TiW", "fit": 1}, "method": "One abrupt interface between two stoichiometric slabs in vacuum, at 0 K, with the film strained to the substrate. Indices are on the axes of each space group's standard setting. Each crystal was relaxed beforehand in r²SCAN+rVV10 in VASP. The learned potential PET-MAD ranked its faces and endings, and with D3 chose the arrangement, and but for magnetic metals and some other magnets set the film's thinning and inner displacements and each slab's far face, which DFT holds as they are. r²SCAN+rVV10 in our DFT code (PAW, 480 eV, dipole correction) relaxed up to 6 Å on each side of the interface, and the same atoms of each slab alone, for up to three pairs of endings. The values are those of the pair with the highest work of separation less the cost of its two cuts, which is the potential's less what the bare slabs gain in DFT. Band edges are those of the unstrained bulk crystals in HSE06, plus any spin–orbit shift from r²SCAN in VASP, lined up by the atoms' potentials in each slab's middle, and followed to the interface along any field there.", "check_against_measurements": {"summary": "The barriers were compared with published measurements on 249 pairs, whatever face was measured and with a pair's two barriers related by its measured gap, and were 0.45 eV off for electrons and 0.53 for holes (root mean square), with the largest misses on wide gaps. Their differences between two substrates under one metal beat predicting none, though for electrons only narrowly without the gaps of over 5 eV, but those between two metals on one substrate didn't: they were 0.44 eV off against 0.38, though 70% of those measured at 0.2 eV or more had the right sign. The works were compared with those of 62 pairs, mostly from liquid drops on ceramics or glass and then raised by 28% (the median by which the solid metals' calculated surface energies exceed their liquids' measured surface tensions), and were 0.76 J/m² too high on average, most of all on nitrides, SiC and diamond, and their differences were worse than predicting none (1.04 against 0.54 J/m²). The dipole is unchecked. Where two metals' barriers were calculated to differ by 0.65 eV or more, the measured difference was typically a third of that, so a ranking of metals is the calculation's, and may not hold in real contacts. The 25 electron barriers that were calculated at 0.6 eV or less, with 1.5 eV or more for holes, were 0.5 eV too low on average. About a fifth of the library was added after this comparison: most of its magnets, ordered alloys and semimetals, every crystal of over 24 atoms, and those with Pr, Nd or a noble gas. Eleven electron barriers with those metals, seven of them Cr's, were then 0.77 eV off, or 0.43 without Cr on BN, which was 2.2 eV too low. Three more were stopped unfinished.", "properties": {"electron barrier": {"bar": "missed, with an error in a change of substrate of 0.63 eV, against a bar of 0.40 and 1.31 for predicting no change", "least_change_taken_as_resolved": "0.65 eV"}, "hole barrier": {"bar": "missed, with an error in a change of substrate of 0.80 eV, against a bar of 0.40 and 1.71 for predicting no change", "least_change_taken_as_resolved": "0.8 eV"}}, "failed": {"a barrier's change between two metals on one substrate": "an error of 0.44 eV, against a bar of 0.40 and 0.38 for predicting no change", "work of separation": "an error in a change of 1.04 J/m², against a bar of 0.45 and 0.54 for predicting no change"}}, "known_limit": "Against measurements of liquid metals on crystals with a gap, this method's works of separation did worse than predicting no change. They are those of ideal, clean faces, and can be many times the measured ones, above all on diamond, SiC and nitrides.", "warnings": ["TiW is a small ordered cell, which stands for a crystal whose mixed atoms are usually disordered.", "Nothing tests how far the two crystals would react in time, or whether this interface could be grown. Other faces, endings or oxygen contents can give very different values."], "caution": "Some of these results are doubtful; see the notes after them.", "substrate": {"formula": "CdSe", "space_group": "P6_3mc", "lattice_lengths_A": [4.328, 4.328, 7.049], "face": "(10-10)", "cells_in_the_ending": 1, "outer_planes_before_relaxing": "CdSe, CdSe at 1.2 Å", "on_the_relaxed_bare_face": "each element's outermost atom lies at a depth of 0.0 Å for Se and 0.8 Å for Cd", "hse06_gap_eV": 1.46, "r2scan_rvv10_gap_without_spin_orbit_coupling_eV": 1.08, "spin_orbit_coupling_included": true, "bare_ionisation_energy_eV": 6.23, "bare_electron_affinity_eV": 4.77}, "film": {"formula": "TiW", "space_group": "Fd-3m", "lattice_lengths_A": [6.341, 6.341, 6.341], "face": "(100)", "cells_in_the_ending": 1, "outer_planes_before_relaxing": "TiW, TiW at 1.6 Å", "on_the_relaxed_bare_face": "each element's outermost atom lies at a depth of 0.0 Å for Ti and 0.3 Å for W", "note": "The lattice lengths are the unstrained crystal's, and the bare levels the strained film's.", "bare_work_function_eV": 3.8}, "fit": "3 cells of TiW(100) on 2 of CdSe(10-10), with [011] along [1-210], in 61.0 Å² and 96 atoms; the film is strained by +4.8% and −3.5% in the plane and −0.6% along its normal", "values": {"electron_barrier_eV": 0.04, "hole_barrier_eV": 1.42, "work_of_separation_J_per_m2": 1.91, "shortest_distance_across_A": 2.53, "interface_dipole_eV": -1.0}, "standard_errors": {"electron_barrier_eV": 0.2, "hole_barrier_eV": 0.2, "interface_dipole_eV": 0.2}, "definitions": {"electron_barrier_eV": "The substrate's conduction edge less the Fermi level.", "hole_barrier_eV": "The Fermi level less the substrate's valence edge.", "work_of_separation_J_per_m2": "The energy to part the interface into two relaxed slabs, with the film still strained.", "shortest_distance_across_A": "The shortest distance between an atom of the substrate and one of the film.", "interface_dipole_eV": "How far joining raises the film's levels against the substrate's, from where a common vacuum level puts them.", "standard_errors": "Rough allowances for tied endings, a field in a slab, charge in r²SCAN's bands or a semimetal's gap on the k-mesh. They aren't statistical, and leave out the method's own error."}, "search": ["the learned potential PET-MAD, with D3's dispersion, relaxed 32 placings, and has a work of separation of 2.11 J/m² for this one", "CdSe ends, before relaxing and in one cell of its face, in CdSe, CdSe at 1.2 Å", "TiW ends, before relaxing and in one cell of its face, in TiW, TiW at 1.6 Å", "TiW's indices are on its ordered cell's axes, and its (100) is the (100) face of its parent bcc"], "other_endings": [], "bonding": "shortest distance across 2.53 Å (Ti–Se, the film's atom first); contacts within 1.17 times their covalent radii and 0.7 Å of both atoms' shortest: Ti–Se 9.8 per nm² at 2.53–3.27 Å, W–Se 8.2 per nm² at 2.53–2.83 Å, Ti–Cd 16.4 per nm² at 2.80–3.45 Å, W–Cd 13.1 per nm² at 2.84–3.34 Å", "structure": {"cell_A": [[4.328, 0.0, 0.0], [0.0, 14.097, 0.0], [0.0, 0.0, 46.08]], "symbols": "Cd Se Cd Se Cd Se Cd Se Cd Se Cd Se Cd Se Cd Se Cd Se Cd Se Cd Se Cd Se Cd Se Cd Se Cd Se Cd Se Cd Se Cd Se Cd Se Cd Se Cd Se Cd Se Cd Se Cd Se Ti W Ti W Ti W Ti W Ti W Ti W Ti W Ti W Ti W Ti W Ti W Ti W Ti W Ti W Ti W Ti W Ti W Ti W Ti W Ti W Ti W Ti W Ti W Ti W", "substrate_atoms": 48, "positions_from_the_learned_potential_A": [[2.17, 6.54, 7.59], [2.16, 4.15, 6.76], [0.0, 3.52, 8.1], [0.0, 0.8, 8.22], [0.0, 7.0, 10.74], [4.33, 4.35, 10.66], [2.16, 3.52, 11.94], [2.16, 0.87, 11.94], [2.16, 7.05, 14.44], [2.16, 4.39, 14.44], [0.0, 3.52, 15.68], [0.0, 0.87, 15.68], [4.33, 7.05, 18.18], [4.33, 4.39, 18.18], [2.16, 3.52, 19.43], [2.16, 0.87, 19.43], [2.16, 7.05, 21.93], [2.16, 4.39, 21.93], [4.32, 3.29, 23.01], [4.25, 0.73, 23.48], [1.07, 7.31, 25.85], [1.14, 4.73, 25.15], [3.33, 4.38, 26.6], [1.26, 1.9, 27.06], [2.17, 13.58, 7.59], [2.16, 11.2, 6.76], [0.0, 10.57, 8.1], [0.0, 7.85, 8.22], [0.0, 14.05, 10.74], [4.33, 11.4, 10.66], [2.16, 10.57, 11.94], [2.16, 7.92, 11.94], [2.16, 14.1, 14.44], [2.16, 11.44, 14.44], [0.0, 10.57, 15.68], [0.0, 7.92, 15.68], [4.33, 14.1, 18.18], [4.33, 11.44, 18.18], [2.16, 10.57, 19.43], [2.16, 7.92, 19.43], [2.16, 14.1, 21.93], [2.16, 11.44, 21.93], [0.03, 10.33, 22.85], [0.04, 7.81, 23.36], [3.5, 13.87, 26.2], [3.37, 11.5, 25.08], [1.2, 11.46, 26.56], [3.33, 8.96, 27.21], [1.21, 1.93, 39.32], [3.36, 13.67, 39.07], [1.2, 13.67, 37.76], [3.37, 1.92, 37.75], [3.36, 13.67, 36.19], [1.2, 1.92, 36.14], [3.37, 1.92, 34.58], [1.2, 13.67, 34.58], [1.21, 1.91, 33.04], [3.37, 13.66, 33.02], [1.21, 13.66, 31.42], [3.38, 1.93, 31.46], [3.39, 13.67, 29.86], [1.22, 1.94, 29.91], [3.41, 1.85, 28.32], [1.25, 13.73, 28.47], [1.21, 11.32, 39.32], [3.36, 8.97, 39.07], [1.2, 8.97, 37.76], [3.37, 11.32, 37.75], [3.36, 8.97, 36.19], [1.2, 11.32, 36.14], [3.37, 11.32, 34.58], [1.2, 8.97, 34.58], [1.2, 11.32, 33.02], [3.36, 8.97, 33.02], [1.19, 8.98, 31.43], [3.37, 11.32, 31.43], [3.35, 8.96, 29.93], [1.2, 11.31, 29.82], [3.37, 11.3, 28.28], [1.17, 8.88, 28.43], [1.21, 6.62, 39.32], [3.36, 4.27, 39.07], [1.2, 4.27, 37.76], [3.37, 6.62, 37.75], [3.36, 4.27, 36.19], [1.2, 6.62, 36.14], [3.37, 6.62, 34.58], [1.2, 4.27, 34.58], [1.2, 6.62, 33.03], [3.37, 4.27, 33.03], [1.2, 4.27, 31.43], [3.35, 6.61, 31.45], [3.36, 4.27, 29.84], [1.18, 6.61, 29.87], [3.32, 6.69, 28.37], [1.19, 4.26, 28.45]], "relaxed_positions_A": [[2.17, 6.54, 7.59], [2.16, 4.15, 6.76], [0.0, 3.52, 8.1], [0.0, 0.8, 8.22], [0.0, 7.0, 10.74], [4.33, 4.35, 10.66], [2.16, 3.52, 11.94], [2.16, 0.87, 11.94], [2.16, 7.05, 14.44], [2.16, 4.39, 14.44], [0.0, 3.52, 15.68], [0.0, 0.87, 15.68], [4.33, 7.05, 18.18], [4.33, 4.39, 18.18], [2.16, 3.52, 19.43], [2.16, 0.87, 19.43], [2.16, 7.05, 21.93], [2.16, 4.39, 21.93], [4.31, 3.23, 22.93], [4.29, 0.71, 23.41], [1.08, 7.1, 26.03], [1.07, 4.62, 25.12], [3.29, 4.31, 26.61], [1.22, 1.87, 27.14], [2.17, 13.58, 7.59], [2.16, 11.2, 6.76], [0.0, 10.57, 8.1], [0.0, 7.85, 8.22], [0.0, 14.05, 10.74], [4.33, 11.4, 10.66], [2.16, 10.57, 11.94], [2.16, 7.92, 11.94], [2.16, 14.1, 14.44], [2.16, 11.44, 14.44], [0.0, 10.57, 15.68], [0.0, 7.92, 15.68], [4.33, 14.1, 18.18], [4.33, 11.44, 18.18], [2.16, 10.57, 19.43], [2.16, 7.92, 19.43], [2.16, 14.1, 21.93], [2.16, 11.44, 21.93], [0.03, 10.29, 22.87], [0.05, 7.78, 23.4], [3.45, 13.82, 26.45], [3.39, 11.59, 25.07], [1.22, 11.45, 26.55], [3.33, 8.95, 27.15], [1.2, 1.94, 39.36], [3.35, 13.68, 39.1], [1.19, 13.68, 37.79], [3.35, 1.93, 37.78], [3.35, 13.68, 36.22], [1.19, 1.93, 36.17], [3.35, 1.93, 34.61], [1.19, 13.68, 34.61], [1.19, 1.93, 33.07], [3.36, 13.67, 33.09], [1.2, 13.67, 31.44], [3.36, 1.94, 31.48], [3.38, 13.65, 29.89], [1.2, 1.95, 29.97], [3.38, 1.88, 28.45], [1.26, 13.66, 28.56], [1.2, 11.34, 39.36], [3.35, 8.98, 39.1], [1.19, 8.98, 37.79], [3.35, 11.33, 37.78], [3.35, 8.98, 36.22], [1.19, 11.33, 36.17], [3.35, 11.33, 34.61], [1.19, 8.98, 34.61], [1.19, 11.33, 33.07], [3.35, 8.99, 33.09], [1.18, 8.98, 31.46], [3.36, 11.32, 31.44], [3.34, 8.95, 29.92], [1.2, 11.32, 29.89], [3.37, 11.28, 28.33], [1.17, 8.88, 28.45], [1.2, 6.64, 39.36], [3.35, 4.28, 39.1], [1.19, 4.28, 37.79], [3.35, 6.63, 37.78], [3.35, 4.28, 36.22], [1.19, 6.63, 36.17], [3.35, 6.63, 34.61], [1.19, 4.28, 34.61], [1.18, 6.63, 33.06], [3.35, 4.29, 33.08], [1.18, 4.28, 31.45], [3.34, 6.62, 31.45], [3.33, 4.29, 29.85], [1.16, 6.6, 29.91], [3.3, 6.65, 28.36], [1.17, 4.27, 28.49]], "largest_force_eV_per_A": 0.069}, "notes_on_the_results": {"warnings": ["The Fermi level has reached r²SCAN's own conduction band, whose carriers hold it back, so the barriers are less sure. The edges are read just behind the relaxed atoms.", "The joined cell has rearranged, moving an atom of Se in CdSe by 1.6 Å, and another search could end elsewhere."]}, "run_times": ["structure search with the learned potential PET-MAD and D3 (96 atoms): 120 s on 16 vCPUs (AMD EPYC).", "r²SCAN+rVV10 potentials and edges of a bulk crystal in our DFT code (4 atoms): 6 s on 16 vCPUs (AMD EPYC).", "HSE06 band edges of a bulk crystal in our DFT code (4 atoms): 26 s on 16 vCPUs (Intel Xeon).", "r²SCAN+rVV10 relaxation of a slab in our DFT code, 3 runs (48 to 96 atoms): 39 to 1,005 s each on 16 vCPUs (AMD EPYC, Intel Xeon).", "r²SCAN+rVV10 single point of a slab in our DFT code, 3 runs (48 to 96 atoms): 38 to 311 s each on 16 vCPUs (AMD EPYC, Intel Xeon)."]}